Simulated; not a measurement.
{"title": "A molecule breaks one of a surface atom's bonds (the etchant: Br₂; the proton's relay: none; the surface: Ge(111), with one Cl on each top Ge atom; the site: 1; the bond: to *Ge (a back bond); the atom's end groups: Cl₂; the atom's bonds to the solid: 2; the earlier steps: 1 × Cl₂)", "sort": "a molecule breaks one of a surface atom's bonds", "series": [{"series": "A molecule breaks one of a surface atom's bonds (the proton's relay: none; the surface: Ge(111), with one Cl on each top Ge atom; the site: 1; the bond: to *Ge (a back bond); the atom's end groups: Cl₂; the atom's bonds to the solid: 2; the earlier steps: 1 × Cl₂)", "what_changes": "the etchant", "here": "Br₂"}, {"series": "A molecule breaks one of a surface atom's bonds (the etchant: Br₂; the proton's relay: none; the atom's end groups: Cl₂; the atom's bonds to the solid: 2; the earlier steps: 1 × Cl₂; the kind of bond: one to the solid)", "what_changes": "the surface and its site", "here": "Ge(111), with one Cl on each top Ge atom; site 1; (*Ge)₂GeCl₂; bond to *Ge (a back bond)"}, {"series": "A molecule breaks one of a surface atom's bonds (the etchant: Br₂; the proton's relay: none; the surface: Ge(111), with one Cl on each top Ge atom; the site: 1; the atom's end groups at first: Cl; the kind of bond: one to the solid; the earlier steps' gas: Cl₂)", "what_changes": "the number of earlier steps on that atom", "here": "1, (*Ge)₂GeCl₂, bond to *Ge (a back bond)"}], "method": "The structures were to be converged with r²SCAN+rVV10 on a slab, in VASP 6.6.1, after any search for them with a learned potential.", "no_result": "The step wasn't searched, since the product of the earlier step (*Ge)₃GeCl + Cl₂(g) → (*Ge)₂GeCl₂ + *GeCl rearranged as it relaxed. ", "run_times": ["search for the lowest product with the learned potential PET-MAD and D3(BJ), 2 runs (74 atoms): 146 to 194 s each on 16 vCPUs (Intel Xeon).", "r²SCAN+rVV10 relaxation in VASP, with the learned potential PET-MAD choosing the steps, 3 runs (72 to 74 atoms): 608 to 1,222 s each on 16 vCPUs (AMD EPYC, Intel Xeon).", "r²SCAN+rVV10 single point in VASP, after a rough start in RPBE, 3 runs (72 to 74 atoms): 305 to 633 s each on 32 vCPUs (AMD EPYC).", "r²SCAN+rVV10 relaxation of a molecule in VASP, with the learned potential PET-MAD choosing the steps (2 atoms): 92 s on 8 vCPUs (AMD EPYC).", "r²SCAN+rVV10 single point of a molecule in VASP, after a rough start in RPBE (2 atoms): 130 s on 8 vCPUs (AMD EPYC)."]}